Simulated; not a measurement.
{"subject": "Diffusion of the O interstitial, at charge -2, along the (210) twin boundary of HfO2 (monoclinic)", "series": ["Interstitials diffusing along the (210) twin boundary of HfO2 (monoclinic), in which the moving element or its charge changes", "Diffusion of the O interstitial, at charge -2, along grain boundaries of HfO2 (monoclinic), in which the boundary changes"], "method": "Plane-wave PAW r²SCAN in our DFT code, at a cutoff of 540 eV, with no spin–orbit coupling, zero-point energy, tunnelling or entropy. The periodic cell has 312 sites and one defect, 10.6 Å from its images. Its size is fixed, as are the atoms at its second boundary, 16.1 Å away on one side and 13.5 Å on the other side. The perfect crystal's cell has 240 sites, and meshes that are about as dense. A learned potential proposed the defect's forms and the hops between them, some of several atoms at once, within about 4.5 Å of the boundary. An optimiser of ours then relaxed on r²SCAN's forces the forms that might be lowest, and the forms and saddles of the lowest routes, aiming at 0.03 eV/Å, on 2 k-points and with a Gaussian smearing of 0.01 eV. Those runs had no spin. Hops in which atoms pass from site to site in a ring round the cell were left out. Each relaxed hop was traced from end to end, in steps that move no atom by more than about 0.7 Å, so a short one may have no points but its ends and its top. No frequencies were calculated. Each energy is a single point on 2 k-points, with a search for lower electronic states, extrapolated from a smearing of 0.01 eV. In the hybrids that search is the program's lighter one. The other methods are such single points on r²SCAN's deciding structures, on 2 k-points, scaled to their own volume of HfO2: HSE06 (510 eV, lengths × 1), DD-PBE0 (510 eV, lengths × 1.001) and PBEsol (510 eV, lengths × 0.9974). Lengths, charges and moments are r²SCAN's. DD-PBE0 is a dielectric-dependent hybrid, whose share of exact exchange, 0.22, is one over r²SCAN's electronic permittivity of the host. The cell's charge is fixed, on a uniform background, with no correction for its images. Levels are means over the k-points, counted from the perfect crystal's valence edge. One with little share near the defect is the host's. The cell's charge bends the bands, and so shifts them by tenths of an eV or more. A route is a chain of hops that carries the defect on without end, at least partly along the named direction, and its migration barrier is its highest point over that defect's lowest form. Of the host's atoms only O was sent from site to site, so forms and routes with antisites weren't sought, though any that turned up count. They could raise or lower the barrier. The clean boundary has the crystal's composition, and a strongly bound defect may mean that a real one doesn't. Each migration barrier counts from the lowest state in its own cell, so where the boundary binds the mover it can have a higher one than the crystal and still carry more.", "known_errors": "In random cases with a gap, a second search, twice as hard and on another potential, changed the easiest direction's value by 0.14 eV on average (10% of the mean value), and by over 0.1 eV in 2 of 12, and the other direction's by 0.05 eV on average (3% of the mean value), and by over 0.1 eV in 1 of 10. In tests, mostly of metals' grain boundaries, a new search in a cell of about twice the area changed the easiest direction's value by 0.15 eV on average (8% of the mean value), and by over 0.1 eV in 7 of 12, and the other direction's by 0.13 eV on average (6% of the mean value), and by over 0.1 eV in 3 of 11. One ordered boundary or interface at 0 K isn't a real one, which is more disordered and has many routes.", "lab_check": "This sort missed its lab check, of migration barriers in oxides. The mean error of r²SCAN was 2.69 eV for 6 measured activation energies, none in HfO₂ (75% of their size, with all of ours too low). Differences between movers in one oxide were off by 2.33 eV, or 166% of their measured size. A measured one can include the cost of forming the defect, which a migration barrier doesn't.", "clean_boundary": {"method": "r²SCAN", "crystal": "monoclinic", "disorientation_deg": 128.09, "energy_J_m2": 1.608, "excess_volume_A": 0.07, "roomiest_hole_radius_A": 2.1, "roomiest_hole_radius_in_the_bulk_A": 2.03, "repeat_in_coincidence_cells": 1, "found_by": "A search of 2,432 trials on interatomic potentials, ranked by the learned PET-MAD, varied the grains' slide, the boundary's number of atoms and its repeat, at the crystal's composition. r²SCAN relaxed the lowest candidates, and this is the lowest of those that ended soundly, or the simplest that ties with it. Another form lies within 3% of its energy.", "electron's_potential_in_the_upper_grain_over_the_lower_eV": -0.29}, "gap_of_the_perfect_crystal_eV": {"r²SCAN": 4.59, "HSE06": 5.68, "DD-PBE0": 6.15, "PBEsol": 4.0}, "doubts": ["Some of these results are doubtful; see the notes after them."], "in_the_perfect_crystal": [{"defect": "the O interstitial", "searched": {"PET-MAD": {"starts": 114, "forms": 6, "paths": 131}, "r²SCAN": {"forms": 1, "paths": 1, "further_tops_looked_at": 2}}, "forms": [{"form": "A", "O_atom_farthest_off_a_site": {"neighbours_A": {"Hf": [2.06, 2.11, 2.18], "O": [2.35, 2.4, 2.53, 2.58, 2.6]}, "next_atom_beyond_those_A": 2.7, "Voronoi_volume_A3": 11.4, "from_the_nearest_O_site_A": 1.44, "Bader_charge_e": -1.31}, "host_atoms_well_off_their_sites": 2, "levels": {"r²SCAN": {"highest_filled": {"eV": 0.46, "share_near_the_defect": 0.81}, "lowest_empty": {"eV": 4.62, "share_near_the_defect": 0.01}}, "HSE06": {"highest_filled": {"eV": 0.46, "share_near_the_defect": 0.82}, "lowest_empty": {"eV": 5.72, "share_near_the_defect": 0.01}}}, "over_the_lowest_form_eV": {"r²SCAN": 0.0}}], "main_hops": [{"hop": 1, "between_forms": ["A", "A"], "atoms_that_move_A": [["O", 1.08], ["O", 1.01]], "O_at_the_top": {"neighbours_A": {"Hf": [2.1, 2.13, 2.15], "O": [2.34, 2.42, 2.61]}, "next_atom_beyond_those_A": 2.65, "Voronoi_volume_A3": 11.8, "Bader_charge_e": -1.33}, "levels": {"r²SCAN": {"highest_filled": {"eV": 0.52, "share_near_the_defect": 0.86}, "lowest_empty": {"eV": 4.62, "share_near_the_defect": 0.03}}, "HSE06": {"highest_filled": {"eV": 0.53, "share_near_the_defect": 0.87}, "lowest_empty": {"eV": 5.72, "share_near_the_defect": 0.03}}}, "top_over_its_two_ends_eV": {"r²SCAN": [0.23, 0.23]}, "top_over_the_lowest_form_eV": {"r²SCAN": 0.23}}], "lowest_route_in_any_direction": {"hops_in_a_repeat": 2, "repeat_A": 5.29, "highest_hop": 1, "migration_barrier_eV": {"r²SCAN": 0.23, "HSE06": 0.24, "DD-PBE0": 0.24, "PBEsol": 0.22}}}], "at_the_boundary": [{"defect": "the O interstitial", "searched": {"PET-MAD": {"starts": 312, "forms": 104, "paths": 293}, "r²SCAN": {"forms": 23, "paths": 6, "further_tops_looked_at": 19}}, "forms": [{"form": "A", "O_atom_farthest_off_a_site": {"height_A": 1.38, "neighbours_A": {"Hf": [2.07, 2.14, 2.31, 2.34, 2.47], "O": [2.31, 2.37, 2.38, 2.4, 2.43, 2.5, 2.6, 2.71]}, "next_atom_beyond_those_A": 3.09, "Voronoi_volume_A3": 9.2, "from_the_nearest_O_site_A": 1.62, "Bader_charge_e": -1.33}, "host_atoms_well_off_their_sites": 2, "levels": {"r²SCAN": {"highest_filled": {"eV": 0.23, "share_near_the_defect": 0.2}, "lowest_empty": {"eV": 4.37, "share_near_the_defect": 0.0}}, "HSE06": {"highest_filled": {"eV": 0.23, "share_near_the_defect": 0.24}, "lowest_empty": {"eV": 5.45, "share_near_the_defect": 0.0}}}, "over_the_lowest_form_eV": {"r²SCAN": 0.0}}, {"form": "B", "O_atom_farthest_off_a_site": {"height_A": 1.41, "neighbours_A": {"Hf": [2.03, 2.14, 2.18, 2.31], "O": [2.28, 2.34, 2.37, 2.41, 2.48, 2.66, 2.68, 2.69]}, "next_atom_beyond_those_A": 2.98, "Voronoi_volume_A3": 9.5, "from_the_nearest_O_site_A": 1.53, "Bader_charge_e": -1.31}, "host_atoms_well_off_their_sites": 2, "levels": {"r²SCAN": {"highest_filled": {"eV": 0.33, "share_near_the_defect": 0.34}, "lowest_empty": {"eV": 4.39, "share_near_the_defect": 0.0}}}, "over_the_lowest_form_eV": {"r²SCAN": 0.12}}, {"form": "C", "O_atom_farthest_off_a_site": {"height_A": 2.28, "neighbours_A": {"Hf": [1.98, 2.18, 2.31, 2.4], "O": [2.18, 2.31, 2.45, 2.52]}, "next_atom_beyond_those_A": 2.62, "Voronoi_volume_A3": 10.3, "from_the_nearest_O_site_A": 1.84, "Bader_charge_e": -1.32}, "host_atoms_well_off_their_sites": 1, "levels": {"r²SCAN": {"highest_filled": {"eV": 0.3, "share_near_the_defect": 0.48}, "lowest_empty": {"eV": 4.48, "share_near_the_defect": 0.0}}}, "over_the_lowest_form_eV": {"r²SCAN": 0.22}}, {"form": "D", "O_atom_farthest_off_a_site": {"height_A": 0.38, "neighbours_A": {"Hf": [2.18, 2.23, 2.29, 2.29], "O": [2.43, 2.52, 2.55, 2.55, 2.6]}, "next_atom_beyond_those_A": 2.81, "Voronoi_volume_A3": 11.8, "from_the_nearest_O_site_A": 1.37, "Bader_charge_e": -1.35}, "host_atoms_well_off_their_sites": 2, "levels": {"r²SCAN": {"highest_filled": {"eV": 0.47, "share_near_the_defect": 0.67}, "lowest_empty": {"eV": 4.39, "share_near_the_defect": 0.0}}}, "over_the_lowest_form_eV": {"r²SCAN": 0.27}}, {"form": "E", "O_atom_farthest_off_a_site": {"height_A": 2.43, "neighbours_A": {"Hf": [2.04, 2.22, 2.24, 2.3], "O": [2.29, 2.5, 2.51, 2.53, 2.58, 2.59]}, "next_atom_beyond_those_A": 2.81, "Voronoi_volume_A3": 10.8, "from_the_nearest_O_site_A": 1.41, "Bader_charge_e": -1.35}, "host_atoms_well_off_their_sites": 2, "levels": {"r²SCAN": {"highest_filled": {"eV": 0.6, "share_near_the_defect": 0.65}, "lowest_empty": {"eV": 4.49, "share_near_the_defect": 0.0}}}, "over_the_lowest_form_eV": {"r²SCAN": 0.31}}, {"form": "F", "O_atom_farthest_off_a_site": {"height_A": 0.12, "neighbours_A": {"Hf": [2.03, 2.14, 2.31], "O": [2.42, 2.43, 2.49, 2.49]}, "next_atom_beyond_those_A": 2.62, "Voronoi_volume_A3": 11.7, "from_the_nearest_O_site_A": 1.42, "Bader_charge_e": -1.31}, "host_atoms_well_off_their_sites": 2, "levels": {"r²SCAN": {"highest_filled": {"eV": 0.53, "share_near_the_defect": 0.8}, "lowest_empty": {"eV": 4.33, "share_near_the_defect": 0.0}}}, "over_the_lowest_form_eV": {"r²SCAN": 0.33}}, {"form": "G", "O_atom_farthest_off_a_site": {"height_A": 1.41, "neighbours_A": {"Hf": [2.14, 2.14, 2.18, 2.19], "O": [2.33, 2.36, 2.43, 2.44, 2.46, 2.47, 2.48]}, "next_atom_beyond_those_A": 2.94, "Voronoi_volume_A3": 9.5, "from_the_nearest_O_site_A": 1.84, "Bader_charge_e": -1.32}, "host_atoms_well_off_their_sites": 1, "levels": {"r²SCAN": {"highest_filled": {"eV": 0.36, "share_near_the_defect": 0.68}, "lowest_empty": {"eV": 4.36, "share_near_the_defect": 0.0}}}, "over_the_lowest_form_eV": {"r²SCAN": 0.38}}, {"form": "H", "O_atom_farthest_off_a_site": {"height_A": 3.72, "neighbours_A": {"Hf": [2.01, 2.08, 2.2], "O": [2.35, 2.46, 2.53, 2.54, 2.55]}, "next_atom_beyond_those_A": 2.72, "Voronoi_volume_A3": 11.0, "from_the_nearest_O_site_A": 1.26, "Bader_charge_e": -1.3}, "host_atoms_well_off_their_sites": 2, "levels": {"r²SCAN": {"highest_filled": {"eV": 0.37, "share_near_the_defect": 0.55}, "lowest_empty": {"eV": 4.44, "share_near_the_defect": 0.0}}}, "over_the_lowest_form_eV": {"r²SCAN": 0.44}}, {"form": "I", "O_atom_farthest_off_a_site": {"height_A": 1.54, "neighbours_A": {"Hf": [2.2, 2.22, 2.26, 2.29], "O": [2.4, 2.42, 2.52, 2.69, 2.7, 2.75, 2.77, 2.78]}, "next_atom_beyond_those_A": 3.08, "Voronoi_volume_A3": 11.2, "from_the_nearest_O_site_A": 1.39, "Bader_charge_e": -1.37}, "host_atoms_well_off_their_sites": 3, "levels": {"r²SCAN": {"highest_filled": {"eV": 0.43, "share_near_the_defect": 0.67}, "lowest_empty": {"eV": 4.37, "share_near_the_defect": 0.0}}}, "over_the_lowest_form_eV": {"r²SCAN": 0.47}}, {"form": "J", "O_atom_farthest_off_a_site": {"height_A": 0.4, "neighbours_A": {"Hf": [2.11, 2.27, 2.32, 2.43], "O": [2.38, 2.53, 2.54, 2.56, 2.6]}, "next_atom_beyond_those_A": 2.83, "Voronoi_volume_A3": 12.1, "from_the_nearest_O_site_A": 1.35, "Bader_charge_e": -1.34}, "host_atoms_well_off_their_sites": 2, "levels": {"r²SCAN": {"highest_filled": {"eV": 0.62, "share_near_the_defect": 0.7}, "lowest_empty": {"eV": 4.38, "share_near_the_defect": 0.0}}}, "over_the_lowest_form_eV": {"r²SCAN": 0.59}}, {"form": "K", "O_atom_farthest_off_a_site": {"height_A": 2.86, "neighbours_A": {"Hf": [1.96, 2.1, 2.12], "O": [2.34, 2.39, 2.53]}, "next_atom_beyond_those_A": 2.54, "Voronoi_volume_A3": 11.1, "from_the_nearest_O_site_A": 1.46, "Bader_charge_e": -1.28}, "host_atoms_well_off_their_sites": 2, "levels": {"r²SCAN": {"highest_filled": {"eV": 0.32, "share_near_the_defect": 0.72}, "lowest_empty": {"eV": 4.46, "share_near_the_defect": 0.0}}}, "over_the_lowest_form_eV": {"r²SCAN": 0.93}}, {"form": "L", "O_atom_farthest_off_a_site": {"height_A": 2.06, "neighbours_A": {"Hf": [2.12, 2.17, 2.33, 2.36], "O": [2.29, 2.33, 2.49, 2.62]}, "next_atom_beyond_those_A": 2.86, "Voronoi_volume_A3": 11.4, "from_the_nearest_O_site_A": 1.3, "Bader_charge_e": -1.31}, "host_atoms_well_off_their_sites": 2, "levels": {"r²SCAN": {"highest_filled": {"eV": 0.41, "share_near_the_defect": 0.73}, "lowest_empty": {"eV": 4.36, "share_near_the_defect": 0.0}}}, "over_the_lowest_form_eV": {"r²SCAN": 1.13}}], "main_hops": [{"hop": 1, "between_forms": ["I", "F"], "atoms_that_move_A": [["O", 1.66], ["O", 1.27], ["O", 1.09], ["O", 0.85]], "O_at_the_top": {"height_A": 1.39, "neighbours_A": {"Hf": [2.1, 2.18]}, "next_atom_beyond_those_A": 2.44, "Voronoi_volume_A3": 11.8, "Bader_charge_e": -1.36}, "levels": {"r²SCAN": {"highest_filled": {"eV": 0.59, "share_near_the_defect": 0.93}, "lowest_empty": {"eV": 4.38, "share_near_the_defect": 0.0}}}, "top_over_its_two_ends_eV": {"r²SCAN": [0.17, 0.32]}, "top_over_the_lowest_form_eV": {"r²SCAN": 0.65}}, {"hop": 2, "between_forms": ["F", "J"], "atoms_that_move_A": [["O", 1.25], ["O", 1.07], ["O", 0.83]], "O_at_the_top": {"height_A": 0.21, "neighbours_A": {"Hf": [2.17, 2.2, 2.4, 2.68, 2.83], "O": [2.37, 2.49, 2.49, 2.51, 2.66, 2.71, 2.79, 2.83]}, "next_atom_beyond_those_A": 3.38, "Voronoi_volume_A3": 11.8, "Bader_charge_e": -1.34}, "levels": {"r²SCAN": {"highest_filled": {"eV": 0.78, "share_near_the_defect": 0.95}, "lowest_empty": {"eV": 4.35, "share_near_the_defect": 0.0}}}, "top_over_its_two_ends_eV": {"r²SCAN": [0.49, 0.22]}, "top_over_the_lowest_form_eV": {"r²SCAN": 0.81}}, {"hop": 3, "between_forms": ["K", "H"], "atoms_that_move_A": [["O", 0.92]], "O_at_the_top": {"height_A": 2.86, "neighbours_A": {"Hf": [1.95, 2.08, 2.13], "O": [2.32, 2.38]}, "next_atom_beyond_those_A": 2.53, "Voronoi_volume_A3": 11.0, "Bader_charge_e": -1.28}, "levels": {"r²SCAN": {"highest_filled": {"eV": 0.31, "share_near_the_defect": 0.75}, "lowest_empty": {"eV": 4.45, "share_near_the_defect": 0.0}}}, "top_over_its_two_ends_eV": {"r²SCAN": [0.05, 0.55]}, "top_over_the_lowest_form_eV": {"r²SCAN": 0.99}}, {"hop": 4, "between_forms": ["K", "H"], "atoms_that_move_A": [["O", 1.31], ["O", 1.22], ["O", 0.93]], "O_at_the_top": {"height_A": 3.2, "neighbours_A": {"Hf": [2.07, 2.12, 2.15], "O": [2.33, 2.49, 2.55, 2.55, 2.59]}, "next_atom_beyond_those_A": 2.76, "Voronoi_volume_A3": 11.4, "Bader_charge_e": -1.33}, "levels": {"r²SCAN": {"highest_filled": {"eV": 0.25, "share_near_the_defect": 0.73}, "lowest_empty": {"eV": 4.44, "share_near_the_defect": 0.0}}, "HSE06": {"highest_filled": {"eV": 0.24, "share_near_the_defect": 0.78}, "lowest_empty": {"eV": 5.52, "share_near_the_defect": 0.0}}}, "top_over_its_two_ends_eV": {"r²SCAN": [0.18, 0.67]}, "top_over_the_lowest_form_eV": {"r²SCAN": 1.11}}, {"hop": 5, "between_forms": ["L", "I"], "atoms_that_move_A": [["O", 1.51], ["O", 1.02], ["O", 0.96]], "O_at_the_top": {"height_A": 0.57, "neighbours_A": {"Hf": [2.12, 2.23, 2.31, 2.39], "O": [2.29, 2.5, 2.51, 2.6, 2.61, 2.63, 2.71]}, "next_atom_beyond_those_A": 2.89, "Voronoi_volume_A3": 11.4, "Bader_charge_e": -1.34}, "levels": {"r²SCAN": {"highest_filled": {"eV": 0.41, "share_near_the_defect": 0.83}, "lowest_empty": {"eV": 4.36, "share_near_the_defect": 0.0}}}, "top": "Its higher end, as no barrier was found between the two.", "top_over_its_two_ends_eV": {"r²SCAN": [0.0, 0.66]}, "top_over_the_lowest_form_eV": {"r²SCAN": 1.13}}, {"hop": 6, "between_forms": ["L", "J"], "atoms_that_move_A": [["O", 2.56], ["O", 2.24], ["O", 1.18], ["O", 0.94]], "O_at_the_top": {"height_A": 1.26, "neighbours_A": {"Hf": [2.03, 2.09, 2.16], "O": [2.3, 2.4, 2.49, 2.53]}, "next_atom_beyond_those_A": 2.63, "Voronoi_volume_A3": 11.1, "Bader_charge_e": -1.29}, "levels": {"r²SCAN": {"highest_filled": {"eV": 0.75, "share_near_the_defect": 0.88}, "lowest_empty": {"eV": 4.4, "share_near_the_defect": 0.0}}, "HSE06": {"highest_filled": {"eV": 0.74, "share_near_the_defect": 0.88}, "lowest_empty": {"eV": 5.47, "share_near_the_defect": 0.0}}}, "top_over_its_two_ends_eV": {"r²SCAN": [0.73, 1.27]}}], "lowest_route_along_[001]": {"hops_in_a_repeat": 2, "repeat_A": {"[001]": 5.3, "normal to [001]": 0.0}, "highest_hop": 4, "migration_barrier_eV": {"r²SCAN": 1.11, "HSE06": 1.13, "DD-PBE0": 1.12, "PBEsol": 1.18}}, "lowest_route_along_the_normal_to_[001]": {"hops_in_a_repeat": 4, "repeat_A": {"[001]": 4.45, "normal to [001]": 11.53}, "highest_hop": 6, "migration_barrier_eV": {"r²SCAN": 1.86, "HSE06": 1.82, "DD-PBE0": 1.81, "PBEsol": 1.85}}}], "result": {"in the perfect crystal": {"migration_barrier_eV": {"r²SCAN": 0.23, "HSE06": 0.24, "DD-PBE0": 0.24, "PBEsol": 0.22}}, "along [001]": {"migration_barrier_eV": {"r²SCAN": 1.11, "HSE06": 1.13, "DD-PBE0": 1.12, "PBEsol": 1.18}}, "easiest_direction_less_the_perfect_crystal_eV": {"r²SCAN": 0.89, "HSE06": 0.89, "DD-PBE0": 0.88, "PBEsol": 0.96}, "second_code": "On the same structures and the relaxations' k-points, r²SCAN gives the easiest route a migration barrier of 1.11 eV in our DFT code and 1.17 eV in VASP, 5% apart.", "log10_rates": {"about": "The common logarithm of (kT/h) exp(−E/kT), per second, with that migration barrier as E. The prefactor is assumed, and entropies and correlation are left out, so it may be off by a few powers of ten. It's for a defect that is already there.", "at_400_C": {"easiest direction": {"r²SCAN": 4.8, "HSE06": 4.7, "DD-PBE0": 4.8, "PBEsol": 4.3, "spread": 0.5}, "perfect crystal": {"r²SCAN": 11.4, "HSE06": 11.4, "DD-PBE0": 11.4, "PBEsol": 11.5, "spread": 0.1}}, "at_1000_C": {"easiest direction": {"r²SCAN": 9.0, "HSE06": 9.0, "DD-PBE0": 9.0, "PBEsol": 8.8, "spread": 0.2}, "perfect crystal": {"r²SCAN": 12.5, "HSE06": 12.5, "DD-PBE0": 12.5, "PBEsol": 12.6, "spread": 0.1}}}}, "structures": {"of": "the O interstitial, at the boundary, relaxed in r²SCAN", "cell_A": [[10.5898, 0.0, 0.0], [4.4535, 11.5256, 0.0], [-1.4613, 3.6388, 29.6094]], "boundary_at_z_A": 14.8, "symbols": "Hf Hf Hf Hf Hf Hf Hf Hf Hf Hf Hf Hf O O O O O O O O O O O O O O O O O O O O O O O O O O O O O O O O Hf Hf Hf Hf Hf Hf Hf Hf Hf Hf Hf Hf Hf Hf Hf Hf Hf Hf Hf Hf Hf Hf Hf Hf Hf Hf Hf Hf Hf Hf Hf Hf Hf Hf Hf Hf Hf Hf Hf Hf Hf Hf Hf Hf Hf Hf Hf Hf Hf Hf Hf Hf Hf Hf Hf Hf Hf Hf Hf Hf Hf Hf Hf Hf Hf Hf Hf Hf Hf Hf Hf Hf Hf Hf Hf Hf Hf Hf Hf Hf Hf Hf Hf Hf Hf Hf Hf Hf Hf Hf Hf Hf O O O O O O O O O O O O O O O O O O O O O O O O O O O O O O O O O O O O O O O O O O O O O O O O O O O O O O O O O O O O O O O O O O O O O O O O O O O O O O O O O O O O O O O O O O O O O O O O O O O O O O O O O O O O O O O O O O O O O O O O O O O O O O O O O O O O O O O O O O O O O O O O O O O O O O O O O O O O O O O O O O O O O O O O O O O O O O O O O", "lowest_form_A": [[1.26, 5.2, 27.6], [0.44, 13.31, 27.83], [3.58, 7.65, 27.88], [-1.82, 10.93, 28.23], [2.91, 14.78, 29.3], [0.85, 9.02, 29.33], [6.56, 5.2, 27.6], [5.74, 13.31, 27.83], [8.88, 7.65, 27.88], [3.48, 10.93, 28.23], [8.2, 14.78, 29.3], [6.14, 9.02, 29.33], [3.61, 0.96, 0.06], [0.95, 1.27, 0.22], [4.02, 6.54, 0.29], [-0.8, 12.08, 26.71], [3.03, 6.0, 26.89], [1.89, 12.15, 26.93], [0.27, 6.89, 27.14], [1.88, 14.74, 27.4], [2.12, 9.15, 27.52], [-0.56, 9.35, 27.58], [0.02, 3.46, 27.64], [-1.38, 12.91, 29.04], [2.14, 7.18, 29.25], [-0.1, 10.9, 29.46], [-0.64, 7.63, 29.53], [1.34, 13.28, 29.56], [8.91, 0.96, 0.06], [6.24, 1.27, 0.22], [9.32, 6.54, 0.29], [4.5, 12.08, 26.71], [8.33, 6.0, 26.89], [7.19, 12.15, 26.93], [5.56, 6.89, 27.14], [7.17, 14.74, 27.4], [7.42, 9.15, 27.52], [4.74, 9.35, 27.58], [5.32, 3.46, 27.64], [3.92, 12.91, 29.04], [7.44, 7.18, 29.25], [5.2, 10.9, 29.46], [4.65, 7.63, 29.53], [6.63, 13.28, 29.56], [4.91, 2.7, 1.1], [1.3, 8.99, 1.25], [2.24, 0.8, 1.94], [3.96, 6.29, 2.42], [3.94, 9.66, 3.29], [1.29, 4.37, 3.36], [1.35, 7.7, 4.29], [3.9, 1.66, 4.69], [4.0, 4.99, 5.58], [0.42, 11.26, 5.61], [1.33, 3.04, 6.5], [3.1, 8.55, 6.96], [3.14, 11.84, 7.85], [0.42, 6.6, 7.9], [0.53, 9.93, 8.8], [3.08, 3.88, 9.2], [3.14, 7.21, 10.11], [0.42, 1.96, 10.11], [0.47, 5.31, 11.05], [2.21, 10.78, 11.56], [3.08, 2.6, 12.33], [-0.42, 8.88, 12.41], [2.18, 6.21, 13.75], [-0.86, 11.98, 13.77], [-0.3, 3.91, 14.61], [-0.56, 7.45, 15.19], [1.72, 13.29, 15.2], [1.72, 9.98, 15.56], [-1.03, 12.94, 17.06], [2.37, 6.5, 17.16], [2.36, 3.4, 18.01], [-0.16, 9.35, 18.32], [2.45, 11.27, 19.23], [-0.26, 5.97, 19.22], [2.4, 7.96, 20.21], [-0.18, 14.02, 20.68], [-0.29, 10.69, 21.45], [3.31, 4.44, 21.62], [2.38, 12.64, 22.39], [0.63, 7.17, 22.85], [3.28, 9.14, 23.84], [0.58, 3.86, 23.86], [3.16, 5.78, 24.79], [0.64, 11.71, 25.05], [0.65, 8.64, 25.89], [3.2, 13.72, 26.0], [10.2, 2.7, 1.09], [6.6, 8.99, 1.25], [7.54, 0.8, 1.93], [9.25, 6.29, 2.42], [9.23, 9.66, 3.29], [6.59, 4.37, 3.36], [6.65, 7.7, 4.3], [9.19, 1.66, 4.68], [9.29, 4.99, 5.57], [5.72, 11.26, 5.62], [6.62, 3.04, 6.52], [8.39, 8.55, 6.97], [8.43, 11.84, 7.88], [5.72, 6.6, 7.91], [5.83, 9.95, 8.82], [8.34, 3.91, 9.18], [8.43, 7.24, 10.15], [5.75, 1.9, 10.19], [5.77, 5.25, 11.08], [7.5, 10.78, 11.67], [8.38, 2.5, 12.17], [4.84, 8.84, 12.38], [7.52, 6.09, 13.76], [5.0, 12.08, 13.25], [4.87, 4.27, 14.86], [4.78, 7.52, 15.19], [7.03, 13.36, 15.18], [7.1, 10.01, 15.49], [4.26, 12.87, 16.99], [7.68, 6.46, 17.14], [7.71, 3.38, 18.0], [5.16, 9.34, 18.28], [7.75, 11.27, 19.22], [5.03, 5.97, 19.21], [7.69, 7.94, 20.19], [5.1, 14.01, 20.66], [5.0, 10.68, 21.45], [8.61, 4.43, 21.62], [7.67, 12.65, 22.39], [5.92, 7.17, 22.84], [8.57, 9.14, 23.84], [5.88, 3.87, 23.86], [8.46, 5.78, 24.79], [5.94, 11.71, 25.04], [5.94, 8.64, 25.89], [8.49, 13.71, 26.01], [-0.09, 10.62, 1.63], [2.24, 5.28, 1.75], [4.8, 4.46, 2.2], [2.39, 10.51, 2.24], [1.3, 2.61, 2.34], [-0.08, 8.02, 2.5], [2.6, 8.0, 2.52], [3.92, 1.8, 2.6], [2.12, 0.68, 4.02], [0.07, 6.01, 4.1], [2.72, 5.92, 4.15], [3.96, 11.38, 4.4], [0.44, 9.52, 4.48], [2.57, 3.44, 4.77], [-0.09, 3.37, 4.8], [3.1, 8.73, 4.9], [1.33, 7.5, 6.29], [0.04, 1.35, 6.36], [2.7, 1.27, 6.42], [3.98, 6.73, 6.67], [0.46, 4.87, 6.77], [1.72, 10.3, 7.02], [-0.93, 10.24, 7.06], [3.1, 4.08, 7.16], [1.32, 2.87, 8.52], [-0.78, 8.23, 8.63], [1.86, 8.13, 8.66], [3.96, 2.06, 8.96], [-0.38, 11.74, 9.01], [1.7, 5.65, 9.3], [4.36, 5.55, 9.33], [2.32, 10.88, 9.41], [0.52, 9.75, 10.84], [1.82, 3.51, 10.92], [4.47, 3.54, 10.98], [3.12, 8.94, 11.14], [1.16, 12.54, 11.16], [-0.35, 7.14, 11.21], [2.22, 6.29, 11.69], [3.62, 12.53, 11.61], [0.42, 5.13, 13.15], [3.65, 10.5, 13.09], [0.84, 10.58, 13.34], [2.84, 0.78, 13.43], [3.6, 7.67, 13.59], [3.21, 4.41, 13.54], [0.87, 8.01, 13.83], [4.48, 2.39, 14.05], [2.85, 11.67, 15.71], [3.61, 5.85, 15.5], [0.99, 6.05, 15.57], [0.23, 11.91, 15.63], [2.77, 8.32, 16.0], [1.14, 2.93, 16.23], [-0.03, 9.09, 16.24], [3.8, 3.05, 16.36], [1.62, 10.29, 17.65], [3.6, 5.08, 18.0], [2.41, 12.98, 18.12], [1.12, 5.07, 18.05], [-0.99, 11.19, 18.14], [3.86, 7.63, 18.42], [1.16, 7.59, 18.47], [0.62, 2.26, 18.64], [3.68, 9.66, 20.02], [1.02, 9.74, 20.06], [2.46, 3.44, 20.06], [-0.22, 4.3, 20.45], [3.3, 6.18, 20.54], [1.16, 12.22, 20.68], [-1.5, 12.33, 20.72], [0.65, 6.92, 20.86], [2.38, 8.18, 22.24], [-0.77, 2.8, 22.39], [1.86, 2.9, 22.43], [-0.27, 8.95, 22.56], [3.24, 10.82, 22.66], [0.54, 11.7, 23.04], [2.0, 5.37, 23.07], [-0.65, 5.47, 23.1], [2.4, 12.81, 24.45], [1.86, 7.54, 24.64], [-0.84, 7.51, 24.71], [-1.27, 3.94, 24.99], [1.91, 10.07, 25.05], [-0.18, 13.71, 25.06], [-0.58, 10.05, 25.07], [1.34, 4.84, 25.5], [5.2, 10.62, 1.63], [7.53, 5.28, 1.76], [10.1, 4.46, 2.2], [7.68, 10.51, 2.24], [6.59, 2.61, 2.34], [5.22, 8.02, 2.5], [7.89, 8.0, 2.52], [9.21, 1.8, 2.6], [7.41, 0.68, 4.02], [5.37, 6.01, 4.11], [8.02, 5.92, 4.15], [9.25, 11.38, 4.39], [5.74, 9.52, 4.49], [7.86, 3.44, 4.78], [5.2, 3.37, 4.81], [8.39, 8.74, 4.9], [6.63, 7.5, 6.3], [5.33, 1.34, 6.37], [7.99, 1.27, 6.41], [9.27, 6.73, 6.66], [5.75, 4.88, 6.77], [7.02, 10.32, 7.06], [4.37, 10.24, 7.06], [8.38, 4.09, 7.15], [6.6, 2.86, 8.54], [4.52, 8.22, 8.64], [7.16, 8.15, 8.68], [9.25, 2.08, 8.92], [4.92, 11.76, 9.0], [6.99, 5.66, 9.31], [9.64, 5.59, 9.32], [7.57, 10.97, 9.49], [5.81, 9.76, 10.85], [7.1, 3.54, 10.91], [9.77, 3.59, 10.92], [8.43, 8.99, 11.17], [6.15, 12.51, 11.43], [4.93, 7.08, 11.24], [7.55, 6.22, 11.69], [9.0, 12.45, 11.69], [5.83, 4.92, 13.18], [8.84, 10.21, 13.35], [6.14, 10.24, 13.37], [6.91, 1.84, 13.48], [8.98, 7.51, 13.52], [8.5, 4.16, 13.57], [6.14, 7.76, 13.73], [9.6, 1.99, 13.94], [8.32, 11.74, 15.64], [8.89, 5.77, 15.48], [6.22, 5.97, 15.58], [5.57, 11.93, 15.48], [8.03, 8.26, 15.93], [6.46, 2.96, 16.17], [5.35, 9.14, 16.19], [9.14, 2.99, 16.27], [6.96, 10.33, 17.6], [8.91, 5.05, 18.01], [7.7, 12.98, 18.12], [6.43, 5.05, 18.04], [4.29, 11.16, 18.1], [9.13, 7.61, 18.41], [6.46, 7.57, 18.44], [5.95, 2.31, 18.65], [8.96, 9.65, 20.02], [6.31, 9.74, 20.02], [7.77, 3.44, 20.06], [5.07, 4.3, 20.44], [8.59, 6.17, 20.54], [6.46, 12.21, 20.68], [3.8, 12.32, 20.72], [5.94, 6.93, 20.84], [7.68, 8.18, 22.23], [4.53, 2.8, 22.39], [7.16, 2.91, 22.43], [5.03, 8.95, 22.56], [8.53, 10.82, 22.65], [5.84, 11.7, 23.04], [7.3, 5.37, 23.07], [4.64, 5.48, 23.09], [7.69, 12.81, 24.45], [7.16, 7.54, 24.63], [4.46, 7.51, 24.71], [4.03, 3.94, 24.99], [7.2, 10.07, 25.05], [5.12, 13.71, 25.06], [4.72, 10.05, 25.07], [6.64, 4.85, 25.5], [1.33, 2.63, 13.67]], "top_of_the_easiest_route_A": [[1.26, 5.2, 27.6], [0.44, 13.31, 27.83], [3.58, 7.65, 27.88], [-1.82, 10.93, 28.23], [2.91, 14.78, 29.3], [0.85, 9.02, 29.33], [6.56, 5.2, 27.6], [5.74, 13.31, 27.83], [8.88, 7.65, 27.88], [3.48, 10.93, 28.23], [8.2, 14.78, 29.3], [6.14, 9.02, 29.33], [3.61, 0.96, 0.06], [0.95, 1.27, 0.22], [4.02, 6.54, 0.29], [-0.8, 12.08, 26.71], [3.03, 6.0, 26.89], [1.89, 12.15, 26.93], [0.27, 6.89, 27.14], [1.88, 14.74, 27.4], [2.12, 9.15, 27.52], [-0.56, 9.35, 27.58], [0.02, 3.46, 27.64], [-1.38, 12.91, 29.04], [2.14, 7.18, 29.25], [-0.1, 10.9, 29.46], [-0.64, 7.63, 29.53], [1.34, 13.28, 29.56], [8.91, 0.96, 0.06], [6.24, 1.27, 0.22], [9.32, 6.54, 0.29], [4.5, 12.08, 26.71], [8.33, 6.0, 26.89], [7.19, 12.15, 26.93], [5.56, 6.89, 27.14], [7.17, 14.74, 27.4], [7.42, 9.15, 27.52], [4.74, 9.35, 27.58], [5.32, 3.46, 27.64], [3.92, 12.91, 29.04], [7.44, 7.18, 29.25], [5.2, 10.9, 29.46], [4.65, 7.63, 29.53], [6.63, 13.28, 29.56], [4.92, 2.7, 1.09], [1.31, 8.99, 1.24], [2.26, 0.79, 1.93], [3.97, 6.28, 2.41], [3.96, 9.65, 3.28], [1.31, 4.35, 3.36], [1.37, 7.68, 4.28], [3.93, 1.64, 4.68], [4.02, 4.96, 5.57], [0.46, 11.24, 5.59], [1.36, 3.01, 6.52], [3.14, 8.52, 6.95], [3.19, 11.83, 7.86], [0.47, 6.57, 7.89], [0.57, 9.89, 8.75], [3.12, 3.85, 9.18], [3.18, 7.19, 10.11], [0.54, 1.88, 10.18], [0.53, 5.26, 11.05], [2.22, 10.74, 11.53], [3.18, 2.55, 12.24], [-0.42, 8.85, 12.34], [2.18, 6.15, 13.75], [-0.68, 11.89, 13.71], [-0.46, 4.27, 14.84], [-0.53, 7.57, 15.2], [1.79, 13.39, 15.2], [2.0, 9.96, 15.87], [-0.82, 12.53, 17.19], [2.34, 6.46, 17.19], [2.45, 3.39, 18.03], [-0.24, 9.4, 18.4], [2.42, 11.35, 19.17], [-0.3, 5.99, 19.23], [2.36, 7.98, 20.2], [-0.22, 14.02, 20.66], [-0.33, 10.72, 21.46], [3.31, 4.45, 21.63], [2.35, 12.67, 22.39], [0.61, 7.18, 22.85], [3.26, 9.16, 23.84], [0.56, 3.88, 23.86], [3.15, 5.78, 24.79], [0.63, 11.72, 25.05], [0.64, 8.65, 25.89], [3.2, 13.72, 26.0], [10.21, 2.7, 1.09], [6.61, 8.99, 1.24], [7.55, 0.79, 1.92], [9.27, 6.28, 2.41], [9.25, 9.65, 3.28], [6.61, 4.35, 3.36], [6.67, 7.68, 4.29], [9.22, 1.64, 4.68], [9.32, 4.96, 5.57], [5.76, 11.23, 5.6], [6.66, 3.01, 6.51], [8.43, 8.52, 6.95], [8.49, 11.83, 7.86], [5.76, 6.57, 7.9], [5.86, 9.9, 8.78], [8.41, 3.85, 9.17], [8.47, 7.18, 10.1], [5.83, 1.89, 10.17], [5.82, 5.26, 11.08], [7.52, 10.74, 11.54], [8.49, 2.55, 12.19], [4.87, 8.86, 12.38], [7.49, 6.17, 13.75], [4.61, 11.94, 13.78], [4.86, 4.18, 14.87], [4.73, 7.45, 15.16], [7.15, 13.33, 15.3], [6.98, 9.97, 15.53], [4.36, 13.02, 17.1], [7.63, 6.53, 17.18], [7.66, 3.44, 17.99], [4.89, 9.42, 18.22], [7.51, 11.21, 19.15], [5.0, 6.0, 19.23], [7.61, 7.98, 20.2], [5.08, 14.04, 20.7], [4.94, 10.7, 21.43], [8.57, 4.46, 21.61], [7.64, 12.66, 22.36], [5.9, 7.19, 22.86], [8.56, 9.15, 23.84], [5.86, 3.87, 23.86], [8.45, 5.78, 24.79], [5.92, 11.72, 25.03], [5.94, 8.65, 25.89], [8.48, 13.71, 25.99], [-0.08, 10.62, 1.63], [2.24, 5.27, 1.76], [4.81, 4.45, 2.21], [2.4, 10.5, 2.24], [1.31, 2.6, 2.34], [-0.07, 8.01, 2.5], [2.61, 7.99, 2.51], [3.94, 1.79, 2.6], [2.14, 0.67, 4.02], [0.1, 6.0, 4.1], [2.75, 5.9, 4.15], [3.98, 11.36, 4.4], [0.47, 9.51, 4.47], [2.59, 3.42, 4.78], [-0.06, 3.34, 4.81], [3.13, 8.71, 4.89], [1.36, 7.48, 6.28], [0.08, 1.32, 6.36], [2.74, 1.25, 6.41], [4.01, 6.7, 6.66], [0.49, 4.84, 6.77], [1.76, 10.28, 6.99], [-0.89, 10.22, 7.05], [3.13, 4.05, 7.16], [1.37, 2.82, 8.55], [-0.74, 8.19, 8.61], [1.91, 8.1, 8.65], [4.03, 2.04, 8.95], [-0.34, 11.7, 9.03], [1.74, 5.63, 9.29], [4.39, 5.54, 9.33], [2.35, 10.86, 9.39], [0.58, 9.66, 10.76], [1.89, 3.53, 10.93], [4.55, 3.53, 10.94], [3.19, 8.95, 11.11], [1.28, 12.58, 11.14], [-0.34, 7.07, 11.23], [2.25, 6.26, 11.69], [3.74, 12.46, 11.79], [0.5, 4.96, 13.15], [3.55, 10.3, 13.22], [0.81, 10.58, 13.12], [1.75, 1.86, 13.56], [3.69, 7.5, 13.49], [3.16, 4.27, 13.58], [0.84, 7.92, 13.75], [4.43, 2.23, 14.01], [3.08, 11.76, 15.49], [3.59, 5.75, 15.5], [0.87, 5.98, 15.54], [0.39, 11.88, 15.55], [2.72, 8.08, 15.82], [1.21, 2.97, 16.18], [0.19, 9.12, 16.33], [3.88, 3.08, 16.36], [2.76, 9.9, 17.64], [3.61, 5.08, 18.02], [2.49, 13.07, 18.06], [1.12, 5.06, 18.07], [-1.57, 10.81, 17.84], [3.75, 7.58, 18.44], [1.08, 7.59, 18.44], [0.65, 2.45, 18.66], [3.61, 9.69, 20.08], [0.98, 9.71, 20.06], [2.51, 3.4, 20.08], [-0.24, 4.34, 20.46], [3.26, 6.18, 20.56], [1.12, 12.23, 20.7], [-1.54, 12.34, 20.67], [0.61, 6.94, 20.86], [2.36, 8.18, 22.24], [-0.79, 2.83, 22.41], [1.84, 2.92, 22.43], [-0.29, 8.97, 22.56], [3.2, 10.84, 22.67], [0.51, 11.72, 23.05], [1.98, 5.38, 23.08], [-0.68, 5.49, 23.1], [2.38, 12.83, 24.45], [1.85, 7.55, 24.64], [-0.85, 7.52, 24.71], [-1.28, 3.96, 25.0], [1.89, 10.08, 25.05], [-0.19, 13.72, 25.07], [-0.6, 10.06, 25.07], [1.34, 4.85, 25.51], [5.21, 10.62, 1.63], [7.54, 5.27, 1.76], [10.11, 4.45, 2.21], [7.7, 10.5, 2.24], [6.61, 2.6, 2.34], [5.23, 8.01, 2.5], [7.9, 7.99, 2.51], [9.23, 1.79, 2.6], [7.43, 0.67, 4.01], [5.39, 6.0, 4.1], [8.04, 5.9, 4.15], [9.28, 11.36, 4.39], [5.76, 9.51, 4.47], [7.89, 3.42, 4.77], [5.23, 3.35, 4.81], [8.42, 8.71, 4.89], [6.66, 7.48, 6.29], [5.38, 1.32, 6.36], [8.03, 1.25, 6.41], [9.3, 6.7, 6.65], [5.78, 4.84, 6.77], [7.05, 10.28, 7.02], [4.42, 10.22, 7.06], [8.43, 4.05, 7.15], [6.66, 2.82, 8.54], [4.56, 8.2, 8.62], [7.19, 8.11, 8.66], [9.33, 2.04, 8.94], [4.97, 11.71, 9.03], [7.04, 5.63, 9.3], [9.69, 5.54, 9.31], [7.64, 10.87, 9.42], [5.85, 9.73, 10.84], [7.18, 3.55, 10.92], [9.85, 3.53, 10.92], [8.47, 8.94, 11.08], [6.53, 12.55, 11.22], [4.99, 7.1, 11.22], [7.55, 6.26, 11.7], [9.03, 12.46, 11.78], [5.78, 5.0, 13.18], [8.83, 10.27, 13.18], [6.16, 10.55, 13.36], [7.02, 1.88, 13.48], [8.95, 7.6, 13.56], [8.44, 4.29, 13.6], [6.18, 7.97, 13.81], [9.72, 2.27, 13.98], [8.34, 11.63, 15.4], [8.89, 5.88, 15.49], [6.22, 6.01, 15.56], [5.64, 11.92, 15.67], [8.07, 8.33, 15.98], [6.51, 2.99, 16.14], [5.13, 9.15, 16.1], [9.17, 3.11, 16.32], [6.69, 10.26, 17.55], [8.88, 5.11, 17.99], [7.65, 12.91, 17.98], [6.4, 5.09, 18.04], [4.5, 11.43, 18.34], [9.04, 7.65, 18.46], [6.34, 7.61, 18.42], [5.92, 2.28, 18.62], [8.89, 9.71, 20.05], [6.21, 9.73, 20.01], [7.74, 3.44, 20.04], [5.07, 4.32, 20.45], [8.54, 6.19, 20.54], [6.38, 12.23, 20.68], [3.74, 12.39, 20.74], [5.9, 6.94, 20.86], [7.64, 8.21, 22.23], [4.51, 2.8, 22.39], [7.13, 2.92, 22.42], [5.0, 8.97, 22.56], [8.51, 10.85, 22.66], [5.82, 11.71, 23.03], [7.28, 5.38, 23.08], [4.63, 5.48, 23.1], [7.68, 12.82, 24.44], [7.15, 7.55, 24.63], [4.45, 7.52, 24.71], [4.01, 3.95, 24.99], [7.19, 10.08, 25.05], [5.11, 13.72, 25.06], [4.7, 10.06, 25.07], [6.63, 4.85, 25.51], [0.71, 11.26, 18.0]]}, "notes_on_the_results": {"doubts": ["For the O interstitial, at the boundary: the two grains differ in potential, which draws its charge to one side, and which a real boundary's space charge would partly screen."]}, "run_times": ["search for forms and paths on the learned potential PET-MAD (313 atoms): 14,266 s on 16 vCPUs (AMD EPYC).", "r²SCAN relaxations of forms, paths and saddles in our DFT code, 54 runs (313 atoms): 27 to 397 s each on one H100.", "search for forms and paths on the learned potential PET-MAD, 8 runs (241 to 313 atoms): 3 to 7,221 s each on 8 vCPUs (AMD EPYC, Intel Xeon).", "r²SCAN single point, with a search for lower electronic states, in our DFT code, 21 runs (240 to 313 atoms): 27 to 53 s each on one H100.", "HSE06 stresses of the perfect crystal, for its lattice, in our DFT code (12 atoms): 42 s on 16 vCPUs (AMD EPYC).", "HSE06 single point, with a search for lower electronic states, in our DFT code, 5 runs (241 to 313 atoms): 82 to 151 s each on one H100.", "r²SCAN electronic permittivity of the perfect crystal in our DFT code (12 atoms): 29 s on 16 vCPUs (AMD EPYC).", "DD-PBE0 stresses of the perfect crystal, for its lattice, in our DFT code (12 atoms): 34 s on 16 vCPUs (AMD EPYC).", "DD-PBE0 single point, with a search for lower electronic states, in our DFT code, 5 runs (241 to 313 atoms): 95 to 173 s each on one H100.", "PBEsol stresses of the perfect crystal, for its lattice, in our DFT code (12 atoms): 10 s on 16 vCPUs (AMD EPYC).", "PBEsol single point, with a search for lower electronic states, in our DFT code, 5 runs (241 to 313 atoms): 19 to 27 s each on one H100.", "HSE06 single point, with a search for lower electronic states, in our DFT code, 2 runs (240 to 312 atoms): 86 to 133 s each on one H200.", "DD-PBE0 single point, with a search for lower electronic states, in our DFT code, 2 runs (240 to 312 atoms): 99 to 162 s each on one H200.", "PBEsol single point, with a search for lower electronic states, in our DFT code, 2 runs (240 to 312 atoms): 21 to 25 s each on one H200.", "r²SCAN band edges of the perfect crystal in our DFT code (12 atoms): 5 s on 16 vCPUs (AMD EPYC).", "HSE06 band edges of the perfect crystal in our DFT code (12 atoms): 14 s on 16 vCPUs (AMD EPYC).", "DD-PBE0 band edges of the perfect crystal in our DFT code (12 atoms): 16 s on 16 vCPUs (AMD EPYC).", "PBEsol band edges of the perfect crystal in our DFT code (12 atoms): 4 s on 16 vCPUs (AMD EPYC).", "r²SCAN relaxations of forms, paths and saddles in our DFT code, 34 runs (241 atoms): 100 to 4,130 s each on 16 vCPUs (AMD EPYC, Intel Xeon)."]}